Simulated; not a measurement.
{"formula": "Ge3O4", "space_group": "P4_2/mbc", "property": "elastic stiffness", "method": {"name": "r²SCAN, from the stresses under strains of about 1% with the atoms relaxed, at 0 K", "program": "dft", "known_error": "In our tests of r²SCAN on semiconductors and insulators without moments, the bulk modulus was typically 6% from the measured one (167 crystals), and the shear modulus 4%, mostly too high (57)."}, "notes": ["The constants are the independent ones, in Voigt's notation, with x along a and y in the plane of a and b.", "The first three moduli are a polycrystal's, as Hill's means of Reuss's and Voigt's bounds, and they give the sound speeds and the Debye temperature. The hydrostatic bulk modulus is a single crystal's, in the limit of zero pressure. The minimum conductivity is Cahill's estimate of what vibrations alone would carry in the same solid fully disordered, at high temperature, and isn't the crystal's.", "An elastically stable crystal can still have unstable vibrations.", "The remaining notes are on the crystal's structure and ground state.", "The gap in r²SCAN is typically 20 to 30% too narrow, by our tests."], "caution": "Some of these results are doubtful; see the notes after them.", "values": {"bulk_modulus_GPa": 88.1, "shear_modulus_GPa": 31.5, "young_modulus_GPa": 84.4, "poisson_ratio": 0.34, "elastically_stable": true, "elastic_constants_GPa": {"C11": 101, "C12": 90.8, "C13": 46.5, "C33": 244, "C44": 37.8, "C66": 63.9}, "density_g_per_cm3": 5.13, "hydrostatic_bulk_modulus_GPa": 85.9, "bulk_modulus_bounds_GPa": [85.9, 90.3], "shear_modulus_bounds_GPa": [17.6, 45.3], "universal_anisotropy_index": 7.9, "bulk_over_shear_modulus": 2.8, "young_moduli_along_x_y_z_GPa": [18.7, 18.7, 221], "linear_compressibilities_along_x_y_z_per_TPa": [4.66, 4.66, 2.32], "longitudinal_sound_speed_km_per_s": 5.03, "transverse_sound_speed_km_per_s": 2.48, "mean_sound_speed_km_per_s": 2.78, "debye_temperature_K": 352, "minimum_lattice_thermal_conductivity_W_per_m_K": 1.0}, "structure": {"cell": {"a": 8.042, "c": 5.641}, "sites": [["Ge", "4d", 0, 0.5, 0.25], ["Ge", "8h", 0.1479, 0.1674, 0], ["O", "8g", 0.3318, 0.8318, 0.25], ["O", "8h", 0.1023, 0.6203, 0]], "relaxed_in": "r²SCAN", "starting_structure": "a guess, made by putting other elements into another crystal's structure, and relaxing or resizing it with learned potentials"}, "ground_state": {"method": "r²SCAN", "program": "dft", "energy_above_hull_meV_per_atom": 100, "magnetic_order": "none"}, "notes_on_the_results": {"notes": ["The crystal is so anisotropic that its polycrystal's shear modulus, and what follows from that, is only a rough guide.", "The remaining notes are on the crystal's structure and ground state.", "Learned potentials relaxed some other structures of this formula and put them higher, and DFT didn't calculate them, so one may still be lower."]}, "run_times": {"this_property": ["r²SCAN relaxation in a fixed cell for the elastic constants, 5 runs (28 atoms, 48 k-points): from 7 s (1 step) to 25 s (5 steps) on 16 vCPUs (AMD EPYC), summing to 79 s."]}}